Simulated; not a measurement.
{"formula": "K2HgF5", "space_group": "C2/c", "property": "orbital make-up of the electronic states", "method": {"name": "r²SCAN, with Löwdin's projections of the states", "program": "our DFT code", "known_error": "In our tests on 61 crystals, our DFT code and VASP agreed within 0.05 eV on a centre and 1 point on a share nine times in ten, but another choice of orbitals often changes a share by 10 to 60% of itself, and typically moves a centre by 0.1 eV, or by 0.3 for an early metal's d and 0.7 for a metal's p."}, "notes": ["Our DFT code projects the states on free atoms' orbitals, made orthogonal by Löwdin's method, and our own script averages over energy, so counts and shares are approximate.", "A shell's centre is the mean energy of the middle 80% of its filled states, over all its element's atoms, and its marks are the means around their 10% and 90% points. Its count includes its share of the bonds, so a formally empty shell has one too.", "What a shell has below the lowest energy that is counted, as in the 2s bands of N, O and F, is left out, so its count can be short.", "Energies are from the valence-band top, and states are counted down to −12 eV, or −17 for K 3p and Hg 5d. A shell may have gaps between its marks, so its centre is a mean and needn't be a level. Weight in a distant band can pull a mark far out, and the centre too.", "The shares of the highest filled and the lowest empty state are means over any states that are degenerate with them. Those within 0.3 eV can differ, since a flatter band nearby can outweigh that state.", "The rest of the states lies in shells that aren't named, such as most elements' outer s, or in no orbital, as between the atoms. Most metals' empty p shells aren't projected on, so their neighbours' counts and shares take in part of that weight.", "These states are calculated without spin–orbit coupling, which would split Hg 5d.", "The remaining notes are on the crystal's structure and ground state.", "r²SCAN can choose the wrong magnetic order, or give one to a crystal that really has none."], "caution": "The crystal's structure or ground state is in some doubt; see the notes after the results.", "structure": {"cell": {"a": 12.239, "b": 5.912, "c": 8.721, "beta": 110.26}, "sites": [["K", "8f", 0.1663, 0.4607, 0.3338], ["Hg", "4a", 0, 0, 0], ["F", "4e", 0, 0.1577, 0.25], ["F", "8f", 0.13, 0.249, 0.5964], ["F", "8f", 0.1364, 0.2246, 0.034]], "relaxed_in": "r²SCAN", "starting_structure": "a guess, made by putting other elements into another crystal's structure, and relaxing or resizing it with learned potentials"}, "values": {"filled_shells": {"K 3p": {"electrons_per_atom": 6.0, "centre_eV": -10.73, "lower_mark_eV": -10.8, "upper_mark_eV": -10.6}, "Hg 5d": {"electrons_per_atom": 9.5, "centre_eV": -5.21, "lower_mark_eV": -6.4, "upper_mark_eV": -1.6}, "F 2p": {"electrons_per_atom": 5.7, "centre_eV": -2.44, "lower_mark_eV": -4.8, "upper_mark_eV": -1.2}}, "shares_within_0.3_eV_of_the_valence_band_top_percent": {"F 2p": 74, "Hg 5d": 24, "the rest": 1}, "shares_within_0.3_eV_of_the_conduction_band_bottom_percent": {"F 2p": 64, "Hg 5d": 34, "the rest": 2}, "shares_of_the_highest_filled_state_percent": {"F 2p": 74, "Hg 5d": 25, "the rest": 1}, "shares_of_the_lowest_empty_state_percent": {"F 2p": 63, "Hg 5d": 34, "the rest": 2}}, "ground_state": {"method": "r²SCAN", "program": "our DFT code", "energy_above_hull_meV_per_atom": 0, "magnetic_order": "antiferromagnetic"}, "notes_on_the_results": {"notes": ["The highest energy at which K 3p holds most of the states is −10.62 eV, and the next band begins 3.55 eV above that.", "The remaining notes are on the crystal's structure and ground state.", "Learned potentials relaxed some other structures of this formula and put them higher, and DFT didn't calculate them, so one may still be lower.", "The ground state's band edges weren't searched for again with spin–orbit coupling, so its gap with that may be too wide.", "In r²SCAN, a gap as narrow as this crystal's is often half the real one, or less."]}, "run_times": {"this_property": ["Our DFT code, r²SCAN single point with density of states (32 atoms, 60 k-points, 378-point k-mesh for the density of states, spin-polarised): 2.5 min on 16 vCPUs (AMD EPYC)."]}}